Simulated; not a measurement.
{"property": "binding of a point defect to a dislocation", "host": "Ru", "host_structure": "hcp", "dislocation": "basal ⟨a⟩ edge dislocation", "burgers_vector": "1/3⟨11-20⟩, 2.69 Å long", "line": "⟨1-100⟩", "glide_plane": "(0001)", "defect": "Mg in place of Ru", "series": ["Substitutes for Ru, and its vacancy, at the basal ⟨a⟩ edge dislocation in Ru, by defect", "Mg in place of Ru at the dislocations of Ru, by dislocation", "Substitutional Mg at the basal ⟨a⟩ edge dislocation in hcp elements, by host"], "definition": "The defect's energy in the perfect crystal less that at its best place found at the core, each over the same cell without it, so that a positive value means attraction. The defect is defined by the atoms added and removed, and may take any shape.", "cell": "A periodic cell of 744 atoms, 9.3 Å long along the line, has two straight dislocations of opposite sign. Each lies 23 Å from the nearest other, and the cell was strained to cancel its mean normal stresses across the line, which leaves shear stresses of up to 1.7 GPa. Like dislocations repeat every 42 Å on a glide plane, which makes a split or spread core narrower than a lone one. One dislocation takes the defect.", "method": "Plane-wave PAW DFT in our DFT code, at 0 K, with no vibrations or spin–orbit coupling. Every run has a cutoff of 330 eV (the middle of its fade, and below the program's default for many elements), with our DFT code's larger frozen core for Ru, and Gaussian smearing of 0.25 eV. PBEsol relaxed the structures, at its own lattice. The values in r²SCAN and RPBE are single points on those, scaled to each one's own volume. Each supercell's energy follows our DFT code's search for lower electronic states, magnetic ones included. The reference is a perfect supercell of 256 atoms with the same length along the line. Forces are under 0.02 eV/Å, with the atoms over 11 Å across the line from the defect held, on a 1×1×2 k-mesh that is shifted by a quarter step. Half-shifted meshes of 2×3×7 and 3×3×7 in the two cells, run from the same moments with no new search, change PBEsol's binding by +0.02 eV, which is added to each method's value. They also decide between places within 0.08 eV.", "search": "At the core the learned potential PET-MAD made 47 relaxations, from unlike sites and from random leaps. DFT relaxed 6 structures: the lowest of those and some sites picked for their strain or bonding. The perfect crystal was searched likewise, with 1 in DFT.", "known_errors": "This kind of calculation narrowly missed its check against measurements. r²SCAN gave 9 of 13 bindings within a factor of 1.5 (median error 18%), while H in Al, N in Fe, O in Ta and Ag in Al were 36 to 70% too weak. Differences between like cases had 13 of 16 signs right, but a median error of 53%, where 50% was allowed. That covers only the hosts Al, Fe, Ni, Cu, Ag, Ta and W. In a test with embedded-atom potentials, this cell bound a vacancy 35% more strongly in Mg and 9% more strongly in Zr than a cell over twice as wide. In 5 DFT repeats, a line at least half as long again changed the binding by 0.015 eV (3%) on average. In 11 random cases, a search twice as wide and from another seed changed none by over 0.03 eV (3%). On nine bindings in Al, Cu, Mo and W, eight of them in smaller cells, r²SCAN in VASP differed by 0.012 eV (2%) on average, and by at most 0.035 eV (9%). On 27 in Al, Nb and Ta it differed by 0.029 eV (4%) on average, and most for Fe, whose moments differed too: by 0.12 eV (14%) in Ta, and by 0.23 eV in Nb, where our DFT code found no binding. In 58 tests of r²SCAN, PBEsol and RPBE on small cells, these settings gave forces within 0.5% of those at 600 eV with the default cores.", "binding_energy_eV": {"PBEsol": 1.7, "r²SCAN": 1.72, "RPBE": 1.61}, "agreement": "All find attraction. They span 0.11 eV, or 7% of their mean size.", "by_place": {"about": "PBEsol's binding at each unlike place that it relaxed, on the relaxations' mesh, plus the finer meshes' change of the best place's binding. So the other rows can be 0.1 eV off.", "columns": ["x from the core's middle (Å)", "y", "the clean site's volume (% over the crystal's)", "nearest atoms", "binding (eV)"], "rows": [[0.3, 1.8, 8.9, "10 Ru at 2.56–3.02 Å", 1.7], [-1.2, 1.8, 11.2, "11 Ru at 2.56–3.17 Å", 1.58], [3.2, 1.8, 12.0, "13 Ru at 2.60–3.20 Å", 1.21], [-3.5, -0.3, -2.5, "12 Ru at 2.53–3.15 Å", 0.73], [8.3, -10.9, -0.2, "12 Ru at 2.67–2.72 Å", 0.02, "between the dislocations"], [-2.3, -2.6, -5.0, "12 Ru at 2.54–2.82 Å", -0.1]]}, "structures_in_PBEsol": {"about": "Of the main states. Atoms are given in Å from the guest, with z along the line, and at the core y normal to (0001). The crystal's nearest neighbours are 2.66 Å apart. A Löwdin charge depends on its basis, and suits only a comparison of the two places.", "clean_core": {"atoms_unlike_the_crystal's_by_common_neighbour_analysis_in_4.66_ang_of_line": {"fcc": 4, "other": 10}}, "at_the_core": {"ang_from_the_core's_middle": 1.8, "side": "away from the extra half-plane (stretched)", "clean_site's_Voronoi_volume_percent_over_the_crystal's": 8.9, "nearest_atoms": "10 Ru at 2.56–3.02 Å", "ang_off_its_site": 0.21, "host_atoms_that_moved_over_0.3_bonds": 0, "Lowdin_charge_e": 1.13, "moment_added_to_the_cell_muB": 0.0, "atoms": ["Mg 0.00 0.00 0.00", "Ru -0.04 -2.31 -1.10", "Ru 0.01 2.09 1.56", "Ru -1.54 2.11 -0.84", "Ru 1.56 2.12 -0.82", "Ru 1.20 -2.28 1.29", "Ru -1.25 -2.29 1.29", "Ru 1.85 -0.02 2.32", "Ru -1.85 -0.05 2.34", "Ru 1.83 0.00 -2.40", "Ru -1.84 -0.03 -2.39", "Ru -3.23 0.05 -0.07", "Ru 3.25 0.05 -0.08", "Ru 2.42 -2.19 -1.01", "Ru -2.49 -2.22 -1.01", "Ru 0.01 2.01 -3.08", "Ru -2.93 2.13 1.49", "Ru 2.94 2.14 1.47"]}, "in_the_perfect_crystal": {"nearest_atoms": "12 Ru at 2.68–2.73 Å", "ang_off_its_site": 0.0, "host_atoms_that_moved_over_0.3_bonds": 0, "Lowdin_charge_e": 1.16, "moment_added_to_the_cell_muB": 0.0, "atoms": ["Mg 0.00 0.00 0.00", "Ru 0.00 2.17 1.56", "Ru 0.00 -2.18 1.57", "Ru 1.36 -2.17 -0.79", "Ru 1.36 2.18 -0.79", "Ru -1.36 2.18 -0.79", "Ru -1.36 -2.18 -0.79", "Ru 1.36 0.00 -2.36", "Ru -1.36 0.00 -2.36", "Ru -1.37 0.00 2.36", "Ru 1.37 0.00 2.36", "Ru -2.73 0.00 0.00", "Ru 2.73 0.00 0.00", "Ru 2.68 2.12 1.55", "Ru 2.68 -2.12 1.55", "Ru -2.68 -2.12 1.55", "Ru -2.69 2.12 1.55", "Ru 0.00 2.12 -3.10", "Ru 0.00 -2.12 -3.10"]}}, "run_times": ["PBEsol relaxation of the host alone in the dipole's cell, with a search for lower electronic states, in our DFT code (744 atoms): 293 s on one H200.", "a search of a defect's sites and shapes, with the learned potential PET-MAD, 2 runs (256 to 744 atoms): 109 to 444 s each on 16 vCPUs (AMD EPYC).", "PBEsol relaxation of the defect in the dipole's cell, with a search for lower electronic states, in our DFT code, 4 runs (744 atoms): 211 to 229 s each on one H200.", "PBEsol relaxation of the defect in the dipole's cell, with a search for lower electronic states, in our DFT code, 2 runs (744 atoms): 226 to 229 s each on one H100.", "PBEsol single point of the host alone in the dipole's cell, on a finer mesh, in our DFT code (744 atoms): 172 s on one H200.", "PBEsol single point of the defect in the dipole's cell, on a finer mesh, in our DFT code (744 atoms): 196 s on one H200.", "r²SCAN single point of the defect in the dipole's cell, with a search for lower electronic states, in our DFT code (744 atoms): 364 s on one H100.", "r²SCAN single point of the host alone in the dipole's cell, with a search for lower electronic states, in our DFT code (744 atoms): 313 s on one H200.", "RPBE single point of the defect in the dipole's cell, with a search for lower electronic states, in our DFT code (744 atoms): 207 s on one H100.", "RPBE single point of the host alone in the dipole's cell, with a search for lower electronic states, in our DFT code (744 atoms): 185 s on one H200.", "PBEsol relaxation of the host alone in the perfect supercell, with a search for lower electronic states, in our DFT code (256 atoms): 671 s on 16 vCPUs (AMD EPYC).", "PBEsol relaxation of the defect in the perfect supercell, with a search for lower electronic states, in our DFT code (256 atoms): 1,195 s on 16 vCPUs (AMD EPYC).", "PBEsol single point of the host alone in the perfect supercell, on a finer mesh, in our DFT code (256 atoms): 28 s on one H200.", "PBEsol single point of the defect in the perfect supercell, on a finer mesh, in our DFT code (256 atoms): 31 s on one H100.", "r²SCAN single point of the defect in the perfect supercell, with a search for lower electronic states, in our DFT code (256 atoms): 1,793 s on 16 vCPUs (AMD EPYC).", "r²SCAN single point of the host alone in the perfect supercell, with a search for lower electronic states, in our DFT code (256 atoms): 1,040 s on 16 vCPUs (AMD EPYC).", "RPBE single point of the defect in the perfect supercell, with a search for lower electronic states, in our DFT code (256 atoms): 1,122 s on 16 vCPUs (AMD EPYC).", "RPBE single point of the host alone in the perfect supercell, with a search for lower electronic states, in our DFT code (256 atoms): 582 s on 16 vCPUs (AMD EPYC)."]}